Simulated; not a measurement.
{"formula": "SrSiF6", "space_group": "R-3", "property": "phonon spectrum", "method": {"name": "harmonic phonons by finite displacements in r²SCAN", "program": "Our DFT code for the forces and phonopy 4.13 for the interpolation, with our own scripts for the force constants and sums", "known_error": "In our tests of r²SCAN, 11 of 136 crystals with a measured structure had an imaginary mode, and in 7 crystals whose lowest mode was at 20i to 73i cm⁻¹, VASP's lay within 9 cm⁻¹ of it."}, "notes": ["The force constants are from frozen waves at 4 distinct wavevectors, on a superlattice that is at least 10 Å across.", "The LO–TO splitting is from Born charges and ε∞ found by perturbation theory in our DFT code with r²SCAN.", "The optical frequencies at Γ are without the shift of the longitudinal modes.", "The zone's boundary is listed only where a wave doubles the cell.", "The dispersion's lines are in the reciprocal axes of the conventional cell, and run from Γ up to the wave that doubles the primitive cell. A point with * is interpolated, which is least sure for the lowest branches, and can make a real mode imaginary. At ζ = 0 the longitudinal modes have their shift for that direction. A mode with * that lies below the lowest calculated one may be the interpolation's own error.", "A negative frequency is an imaginary one.", "Wavevectors q are in the reciprocal axes of the conventional cell.", "The remaining notes are on the crystal's structure and ground state.", "The gap of a halide in r²SCAN is typically 25 to 35% too narrow, by our tests."], "caution": "Some of these results are doubtful; see the notes after them.", "structure": {"cell": {"a": 5.164, "c": 14.247}, "sites": [["Si", "3a", 0, 0, 0], ["Sr", "3b", 0, 0, 0.5], ["F", "18f", -0.0807, 0.306, 0.2645]], "relaxed_in": "r²SCAN", "starting_structure": "a guess, made by putting other elements into a known structure and scaling its cell"}, "values": {"has_imaginary_modes": true, "most_imaginary_frequency_cm-1": -30, "most_imaginary_at": "q = (1/2, 0, 1/2)", "highest_frequency_cm-1": 832, "optical_frequencies_at_gamma_cm-1": [104, 104, 136, 146, 146, 154, 260, 260, 291, 397, 405, 405, 470, 482, 482, 493, 493, 669, 702, 702, 720], "highest_longitudinal_frequency_at_gamma_cm-1": 832, "frequencies_at_zone_boundary_cm-1": {"q = (1/2, 0, 1/2)": [-30, -25, 50, 102, 118, 132, 152, 153, 210, 264, 274, 284, 386, 400, 409, 471, 485, 485, 494, 494, 668, 716, 721, 798], "q = (0, 1/2, 1)": [14, 48, 62, 76, 95, 135, 147, 154, 161, 268, 271, 286, 384, 401, 407, 476, 486, 493, 496, 522, 668, 721, 722, 764], "q = (0, 0, 3/2)": [26, 26, 27, 101, 101, 139, 146, 146, 213, 267, 267, 298, 399, 400, 400, 477, 481, 481, 482, 482, 669, 714, 714, 831]}, "dispersion_cm-1": {"(ζ, 0, 0)": {"ζ = 0": [0, 0, 0, 104, 104, 136, 146, 154, 196, 260, 266, 291, 397, 405, 405, 470, 482, 493, 493, 496, 669, 702, 720, 809], "ζ = 3/8*": [9, 35, 46, 92, 106, 129, 150, 157, 200, 265, 271, 285, 389, 401, 408, 469, 481, 489, 495, 499, 669, 715, 721, 794], "ζ = 5/8*": [-27, 27, 44, 103, 108, 126, 151, 159, 196, 265, 273, 287, 386, 401, 407, 471, 484, 489, 495, 500, 668, 716, 735, 780], "ζ = 3/4*": [-22, 36, 51, 97, 104, 125, 148, 158, 199, 264, 271, 291, 389, 401, 404, 472, 483, 487, 492, 499, 668, 712, 734, 793], "ζ = 9/8*": [29, 39, 50, 90, 104, 124, 148, 150, 205, 265, 268, 297, 394, 402, 403, 475, 482, 483, 487, 493, 668, 715, 716, 818], "ζ = 3/2": [14, 48, 62, 76, 95, 135, 147, 154, 161, 268, 271, 286, 384, 401, 407, 476, 486, 493, 496, 522, 668, 721, 722, 764]}, "(ζ, ζ, 0)": {"ζ = 0": [0, 0, 0, 104, 104, 136, 146, 154, 196, 260, 266, 291, 397, 405, 405, 470, 482, 493, 493, 496, 669, 702, 720, 809], "ζ = 1/6*": [18, 42, 51, 88, 100, 131, 145, 158, 203, 264, 269, 286, 391, 404, 406, 470, 481, 488, 490, 503, 669, 714, 719, 798], "ζ = 1/4*": [-28, 32, 55, 95, 109, 128, 148, 156, 199, 267, 271, 283, 388, 403, 406, 471, 481, 484, 493, 509, 669, 718, 728, 782], "ζ = 7/24*": [-33, 27, 58, 95, 114, 126, 148, 155, 195, 268, 272, 283, 386, 403, 405, 472, 482, 483, 494, 512, 668, 719, 735, 771], "ζ = 1/3*": [-28, 28, 58, 94, 114, 123, 145, 156, 189, 268, 272, 284, 386, 403, 404, 472, 482, 485, 495, 516, 668, 719, 742, 760], "ζ = 1/2": [14, 48, 62, 76, 95, 135, 147, 154, 161, 268, 271, 286, 384, 401, 407, 476, 486, 493, 496, 522, 668, 721, 722, 764]}, "(0, 0, ζ)": {"ζ = 0": [0, 0, 0, 104, 104, 146, 146, 154, 187, 260, 260, 310, 397, 405, 405, 478, 482, 482, 493, 493, 669, 702, 702, 832], "ζ = 3/8*": [27, 27, 33, 99, 99, 141, 147, 147, 197, 262, 262, 309, 397, 404, 404, 478, 482, 482, 491, 491, 669, 704, 704, 832], "ζ = 3/4*": [43, 43, 52, 91, 91, 127, 148, 148, 208, 264, 264, 304, 398, 402, 402, 477, 482, 482, 487, 487, 669, 709, 709, 832], "ζ = 9/8*": [35, 35, 41, 96, 96, 133, 147, 147, 213, 266, 266, 300, 399, 401, 401, 477, 482, 482, 483, 483, 669, 713, 713, 831], "ζ = 3/2": [26, 26, 27, 101, 101, 139, 146, 146, 213, 267, 267, 298, 399, 400, 400, 477, 481, 481, 482, 482, 669, 714, 714, 831]}}, "density_of_states": {"bin_width_cm-1": 50, "percent_of_modes": [9, 6, 12, 9, 1, 12, 0, 4, 8, 18, 3, 0, 0, 4, 8, 3, 1], "percent_imaginary": 1.9}, "mean_frequency_cm-1": null, "zero_point_energy_meV_per_atom": null, "vibrational_entropy_J_per_K_mol_atoms": null, "isochoric_heat_capacity_J_per_K_mol_atoms": null}, "ground_state": {"method": "r²SCAN", "program": "our DFT code", "energy_above_hull_meV_per_atom": 31, "magnetic_order": "none"}, "notes_on_the_results": {"notes": ["There are imaginary modes at 1 of the 4 wavevectors that were calculated. The lowest calculated mode is 30i cm⁻¹ at q = (1/2, 0, 1/2). It has 75% of its kinetic energy on F and 25% on Sr. F moves furthest. So the crystal would distort at 0 K, unless zero-point motion prevents it. Heat can make such a structure stable, which harmonic phonons can't show.", "The sums over the modes don't count as values, since they need every mode to be real. With every imaginary mode, which is 1.9% of all, taken as a real one of the same size, the sums over the zone give a mean frequency of 345 cm⁻¹, a zero-point energy of 64.2 meV per atom, and at 298 K an entropy of 24.7 and a heat capacity of 19.1 J/(K·mol of atoms). The lowest gap in the spectrum runs from 67 to 76 cm⁻¹.", "The remaining notes are on the crystal's structure and ground state.", "The crystal's relaxation moved far from the starting structure.", "The crystal lies 31 meV per atom above another structure of this formula, one built by analogy with a form of BaSiF₆, in space group R-3m."]}, "run_times": {"this_property": ["Our DFT code, r²SCAN single point, 43 runs: from 6 s (8 atoms, 128 k-points) to 22 s (16 atoms, 64 k-points) on 4 vCPUs, summing to 8.8 min.", "Our DFT code, r²SCAN DFPT permittivity and Born charges with their ground state (8 atoms, 98 k-points, further k-points of its own for the field's response): 7 s on 16 vCPUs (AMD EPYC).", "phonopy, phonon spectrum and thermal properties from given force constants (8 atoms): 4 s on 4 vCPUs (AMD EPYC).", "phonopy, phonon density of states from given force constants (8 atoms): 3 s on 4 vCPUs (AMD EPYC).", "phonopy, phonon dispersion from given force constants (8 atoms): 2 s on 4 vCPUs (AMD EPYC).", "Together these used 38 vCPU-minutes."]}}